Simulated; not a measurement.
{"series": "Diffusion of Ni in place of Al, with one Al vacancy, along grain boundaries of Al3Sc (L12)", "what_changes": "the boundary", "about": "These values are gathered from the members' own records, and the series may have further members that aren't given here. A pair of members is compared in the methods that have both. The methods disagree on it if two put it in opposite orders, each by more than any stated margin, and it's otherwise too close to tell if one is within that margin. Signs are counted likewise. A percentage is null where the mean size is within the margin. Agreement between methods doesn't show that they're right.", "quantities": [{"quantity": "migration barrier in the easiest direction, in eV", "methods_and_checks": ["r²SCAN forms and saddles in the DFT code, from a learned potential's search, with the other methods as single points on those structures, scaled to their own lattices. They're at 0 K, with one defect in a small periodic cell. Each migration barrier counts from the lowest state in its own cell, so a boundary that binds the mover can have a higher one than the crystal and still carry more. A migration barrier leaves out the cost of forming the defect. Antisites weren't sought beside a guest, while one of the host's own defects stands for any small group that was found with that atom less or more. Too few measurements could be compared to pass or fail our migration barriers in conducting compounds. The mean error of r²SCAN was 1.56 eV for 3 loosely measured activation energies of guests in films of TiN (205% of their size, with all of ours too high). Such measurements disagree widely, and a film may have open gaps between its grains."], "members": [{"member": "Σ5 (210)[001] symmetric tilt boundary", "r²SCAN": 1.23, "PBEsol": 1.37, "RPBE": 1.16}, {"member": "Σ3 (112)[1-10] symmetric tilt boundary", "r²SCAN": 1.16, "PBEsol": 1.12, "RPBE": 1.02}, {"member": "Σ5 (310)[001] symmetric tilt boundary", "r²SCAN": 1.65, "PBEsol": 1.53, "RPBE": 1.43}], "agreement": {"margin": 0.05, "all methods": {"on_each_member's_sign": {"agree": 3, "disagree": 0}, "on_each_pair's_order": {"agree": 3, "disagree": 0}}, "PBEsol against r²SCAN": {"on_each_member's_sign": {"agree": 3, "disagree": 0}, "on_each_pair's_order": {"agree": 3, "disagree": 0}, "mean_difference": -0.00667, "mean_absolute_difference_as_percent_of_the_mean_size": 7.4, "mean_absolute_difference_in_changes_between_members_as_percent_of_their_mean_size": 53.1}, "RPBE against r²SCAN": {"on_each_member's_sign": {"agree": 3, "disagree": 0}, "on_each_pair's_order": {"agree": 3, "disagree": 0}, "mean_difference": -0.143, "mean_absolute_difference_as_percent_of_the_mean_size": 10.6, "mean_absolute_difference_in_changes_between_members_as_percent_of_their_mean_size": 30.6}}}, {"quantity": "segregation energy of the lowest state, in eV (negative where it's bound)", "methods_and_checks": ["r²SCAN forms and saddles in the DFT code, from a learned potential's search, with the other methods as single points on those structures, scaled to their own lattices. They're at 0 K, with one defect in a small periodic cell. Each migration barrier counts from the lowest state in its own cell, so a boundary that binds the mover can have a higher one than the crystal and still carry more. A migration barrier leaves out the cost of forming the defect. Antisites weren't sought beside a guest, while one of the host's own defects stands for any small group that was found with that atom less or more. Too few measurements could be compared to pass or fail our migration barriers in conducting compounds. The mean error of r²SCAN was 1.56 eV for 3 loosely measured activation energies of guests in films of TiN (205% of their size, with all of ours too high). Such measurements disagree widely, and a film may have open gaps between its grains. "], "members": [{"member": "Σ5 (210)[001] symmetric tilt boundary", "r²SCAN": -1.95, "PBEsol": -2.16, "RPBE": -1.75}, {"member": "Σ3 (112)[1-10] symmetric tilt boundary", "r²SCAN": -0.55, "PBEsol": -0.53, "RPBE": -0.35}, {"member": "Σ5 (310)[001] symmetric tilt boundary", "r²SCAN": -2.25, "PBEsol": -2.14, "RPBE": -1.88}], "agreement": {"margin": 0.05, "all methods": {"on_each_member's_sign": {"agree": 3, "disagree": 0}, "on_each_pair's_order": {"agree": 2, "disagree": 0, "too_close_to_tell": 1}}, "PBEsol against r²SCAN": {"on_each_member's_sign": {"agree": 3, "disagree": 0}, "on_each_pair's_order": {"agree": 2, "disagree": 0, "too_close_to_tell": 1}, "mean_difference": -0.0267, "mean_absolute_difference_as_percent_of_the_mean_size": 7.2, "mean_absolute_difference_in_changes_between_members_as_percent_of_their_mean_size": 18.8}, "RPBE against r²SCAN": {"on_each_member's_sign": {"agree": 3, "disagree": 0}, "on_each_pair's_order": {"agree": 3, "disagree": 0}, "mean_difference": 0.257, "mean_absolute_difference_as_percent_of_the_mean_size": 16.2, "mean_absolute_difference_in_changes_between_members_as_percent_of_their_mean_size": 10.0}}}, {"quantity": "migration barrier in the easiest direction less the perfect crystal's, in eV", "methods_and_checks": ["r²SCAN forms and saddles in the DFT code, from a learned potential's search, with the other methods as single points on those structures, scaled to their own lattices. They're at 0 K, with one defect in a small periodic cell. Each migration barrier counts from the lowest state in its own cell, so a boundary that binds the mover can have a higher one than the crystal and still carry more. A migration barrier leaves out the cost of forming the defect. Antisites weren't sought beside a guest, while one of the host's own defects stands for any small group that was found with that atom less or more. Too few measurements could be compared to pass or fail our migration barriers in conducting compounds. The mean error of r²SCAN was 1.56 eV for 3 loosely measured activation energies of guests in films of TiN (205% of their size, with all of ours too high). Such measurements disagree widely, and a film may have open gaps between its grains."], "members": [{"member": "Σ5 (210)[001] symmetric tilt boundary", "r²SCAN": -0.02, "RPBE": -0.03}, {"member": "Σ3 (112)[1-10] symmetric tilt boundary", "RPBE": -0.18}, {"member": "Σ5 (310)[001] symmetric tilt boundary", "r²SCAN": 0.4, "RPBE": 0.24}]}, {"quantity": "activation energy of that mover's dilute flux in the easiest direction less the perfect crystal's, in eV (with the segregation energy counted)", "methods_and_checks": ["r²SCAN forms and saddles in the DFT code, from a learned potential's search, with the other methods as single points on those structures, scaled to their own lattices. They're at 0 K, with one defect in a small periodic cell. Each migration barrier counts from the lowest state in its own cell, so a boundary that binds the mover can have a higher one than the crystal and still carry more. A migration barrier leaves out the cost of forming the defect. Antisites weren't sought beside a guest, while one of the host's own defects stands for any small group that was found with that atom less or more. Too few measurements could be compared to pass or fail our migration barriers in conducting compounds. The mean error of r²SCAN was 1.56 eV for 3 loosely measured activation energies of guests in films of TiN (205% of their size, with all of ours too high). Such measurements disagree widely, and a film may have open gaps between its grains. "], "members": [{"member": "Σ5 (210)[001] symmetric tilt boundary", "r²SCAN": -1.97, "PBEsol": -2.24, "RPBE": -1.78}, {"member": "Σ3 (112)[1-10] symmetric tilt boundary", "r²SCAN": -0.63, "RPBE": -0.53}, {"member": "Σ5 (310)[001] symmetric tilt boundary", "r²SCAN": -1.84, "PBEsol": -2.06, "RPBE": -1.64}]}]}